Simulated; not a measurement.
{"formula": "Ra2Cu2PuS5", "space_group": "C2/m", "property": "orbital make-up of the electronic states", "method": {"name": "r²SCAN+rVV10, with Löwdin's projections of the states", "program": "our DFT code", "known_error": "In our tests on 61 crystals, our DFT code and VASP agreed within 0.05 eV on a centre and 1 point on a share nine times in ten, but another choice of orbitals often changes a share by 10 to 60% of itself, and typically moves a centre by 0.1 eV, or by 0.3 for an early metal's d and 0.7 for a metal's p."}, "notes": ["Our DFT code projects the states on free atoms' orbitals, made orthogonal by Löwdin's method, and our own script averages over energy, so counts and shares are approximate.", "A shell's centre is the mean energy of the middle 80% of its filled states, over all its element's atoms, and its marks are the means around their 10% and 90% points. Its count includes its share of the bonds, so a formally empty shell has one too.", "Energies are from the valence-band top, and states are counted down to −12 eV, or −17 for Pu 6d and S 3p. A shell may have gaps between its marks, so its centre is a mean and needn't be a level. Weight in a distant band can pull a mark far out, and the centre too.", "In reality the 5f states of Pu are much changed by spin–orbit coupling and by correlation, which are left out, so their figures are only a rough guide.", "The shares of the highest filled and the lowest empty state are means over any states that are degenerate with them. Those within 0.3 eV can differ, since a flatter band nearby can outweigh that state.", "The rest of the states lies in shells that aren't named, such as most elements' outer s, or in no orbital, as between the atoms. Most metals' empty p shells aren't projected on, so their neighbours' counts and shares take in part of that weight.", "The empty d shell of Ra is projected on for the shares, and not for the counts.", "The d shells of Ra and Pu are wide enough to take in part of the neighbours' states, so their weight in the filled states can be too high.", "The remaining notes are on the crystal's structure and ground state.", "Nearly all the compounds of Ra from which the hull is built are copies of like elements' compounds, so a missing competing phase is likelier than usual.", "A partly filled 5f shell has several states in r²SCAN, and a calculation can end in one that is up to 0.1 eV per atom above the lowest, with another gap and another ranking of the magnetic orders.", "r²SCAN puts the filled 5f levels of plutonium too high and the empty ones too low, so the real gap may be much wider than r²SCAN's.", "r²SCAN+rVV10 can choose the wrong magnetic order, or give one to a crystal that really has none."], "caution": "The crystal's structure or ground state is in some doubt; see the notes after the results.", "structure": {"cell": {"a": 13.958, "b": 4.07, "c": 9.326, "beta": 115.66}, "sites": [["Ra", "4i", 0.1797, 0, 0.7006], ["Cu", "4i", 0.4514, 0, 0.7068], ["Pu", "2a", 0, 0, 0], ["S", "2d", 0, 0.5, 0.5], ["S", "4i", 0.1389, 0, 0.3073], ["S", "4i", 0.39, 0, 0.064]], "relaxed_in": "r²SCAN+rVV10", "starting_structure": "a guess, made by putting other elements into another crystal's structure, with its cell estimated from like compounds, by learned potentials and a fit to DFT's volumes"}, "values": {"filled_shells": {"Cu 3d": {"electrons_per_atom": 9.7, "centre_eV": -2.16, "lower_mark_eV": -3.8, "upper_mark_eV": -0.8}, "Pu 6d": {"electrons_per_atom": 2.5, "centre_eV": null, "lower_mark_eV": null, "upper_mark_eV": -1.6}, "Pu 5f": {"electrons_per_atom": 5.1, "centre_eV": -1.64, "lower_mark_eV": -3.0, "upper_mark_eV": -0.7}, "S 3p": {"electrons_per_atom": 5.0, "centre_eV": -2.99, "lower_mark_eV": -4.7, "upper_mark_eV": -0.9}}, "shares_within_0.3_eV_of_the_valence_band_top_percent": {"S 3p": 45, "Cu 3d": 37, "Pu 5f": 10, "Ra 6d": 3, "Pu 6d": 2, "the rest": 4}, "shares_within_0.3_eV_of_the_conduction_band_bottom_percent": {"Pu 5f": 76, "S 3p": 13, "Cu 3d": 6, "Pu 6d": 2, "Ra 6d": 2, "the rest": 2}, "shares_of_the_highest_filled_state_percent": {"S 3p": 50, "Cu 3d": 32, "Pu 5f": 14, "Ra 6d": 1, "the rest": 2}, "shares_of_the_lowest_empty_state_percent": {"Pu 5f": 87, "S 3p": 6, "Cu 3d": 4, "Ra 6d": 1, "the rest": 2}, "other_spins_edge_below_the_valence_band_top_eV": 0.09, "other_spins_edge_above_the_conduction_band_bottom_eV": 1.17, "top_and_bottom_have_opposite_spins": false}, "ground_state": {"method": "r²SCAN+rVV10", "program": "our DFT code", "energy_above_hull_meV_per_atom": 0, "magnetic_order": "ferromagnetic"}, "notes_on_the_results": {"notes": ["Part of Pu 6d lies far down, among the s bands, which pull its lower mark down to −13.2 eV, and can pull its centre too, which comes out at −5.39 eV, so neither is given as a value.", "The remaining notes are on the crystal's structure and ground state.", "The ground state's moments on plutonium are the spins alone, without the orbital moments that spin–orbit coupling brings. The real moments on plutonium, and their order, may be quite different, or they may vanish."]}, "run_times": {"this_property": ["Our DFT code, r²SCAN+rVV10 single point with density of states, 2 runs (10 atoms, 8×8×8 k-mesh, 15×15×15 k-mesh for the density of states, spin-polarised): 6.8 to 9.2 min each on 16 vCPUs (Intel Xeon).", "Of these, the runs added for the analysis of the shells (methods run: r²SCAN+rVV10) used 1.8 vCPU-hours.", "Of these, the runs added for the analysis of the band edges (methods run: r²SCAN+rVV10) used 2.5 vCPU-hours.", "A calculation may also rest on runs that weren't added for it."]}}